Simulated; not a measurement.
{"material": "Li2PtIn", "structure_type": "space group F-43m", "space_group": "F-43m (216)", "method": "Plane-wave PAW DFT, on a perfect, fully ordered crystal. r²SCAN, PBEsol and RPBE each relaxed it at 0 K within its space group, and searched its primitive cell for a lower electronic or magnetic state. Each keeps its own lattice. The main method is r²SCAN, whose lattice and moments any further method takes, with no such search. Spin–orbit coupling is left out unless it's named. The values are thermal means at 295 K over the interpolated bands' Fermi surface, of both spins. ρλ is the resistivity times the mean free path if every state has the same path, and at equal specularity and reflection a lower one usually means that walls and grain boundaries cost less. Its mean is that of the mean conductivity. The ballistic conductance is per area of the named plane. Sheets are counted in the double-zone scheme where the space group sticks bands together. These values have no lab check of their own.", "conventional_cell_by_method": {"r²SCAN": {"a_A": 6.3282}, "PBEsol": {"a_A": 6.2933}, "RPBE": {"a_A": 6.4487}}, "primitive_cell_in_r²SCAN": {"vectors_A": [[0.0, 3.1641, 3.1641], [3.1641, 0.0, 3.1641], [3.1641, 3.1641, 0.0]], "fractional_sites": [["Li", 0.0, 0.0, 0.0], ["Li", 0.25, 0.25, 0.25], ["Pt", 0.5, 0.5, 0.5], ["In", 0.75, 0.75, 0.75]]}, "by_method": {"r²SCAN": {"rho_lambda_1e-16_ohm_m2": 9.46, "ballistic_conductance_1e15_S_m2": {"(001)": 0.819, "(110)": 0.779, "(111)": 0.785, "mean over all planes": 0.793}, "area_of_both_spins_per_A2": 32.3, "mean_speed_1e5_m_s": 10.0, "states_per_eV_and_atom": 0.339}, "PBEsol": {"rho_lambda_1e-16_ohm_m2": 9.31, "ballistic_conductance_1e15_S_m2": {"(001)": 0.831, "(110)": 0.791, "(111)": 0.796, "mean over all planes": 0.805}, "area_of_both_spins_per_A2": 32.8, "mean_speed_1e5_m_s": 9.6, "states_per_eV_and_atom": 0.354}, "RPBE": {"rho_lambda_1e-16_ohm_m2": 9.91, "ballistic_conductance_1e15_S_m2": {"(001)": 0.781, "(110)": 0.743, "(111)": 0.752, "mean over all planes": 0.757}, "area_of_both_spins_per_A2": 30.9, "mean_speed_1e5_m_s": 9.23, "states_per_eV_and_atom": 0.373}, "r²SCAN with spin–orbit coupling": {"rho_lambda_1e-16_ohm_m2": 9.71, "ballistic_conductance_1e15_S_m2": {"(001)": 0.793, "(110)": 0.76, "(111)": 0.769, "mean over all planes": 0.773}, "area_of_both_spins_per_A2": 31.5, "mean_speed_1e5_m_s": 9.64, "states_per_eV_and_atom": 0.344}, "LAK": {"rho_lambda_1e-16_ohm_m2": 9.44, "ballistic_conductance_1e15_S_m2": {"(001)": 0.82, "(110)": 0.781, "(111)": 0.786, "mean over all planes": 0.795}, "area_of_both_spins_per_A2": 32.4, "mean_speed_1e5_m_s": 10.3, "states_per_eV_and_atom": 0.332}, "TASK": {"rho_lambda_1e-16_ohm_m2": 9.61, "ballistic_conductance_1e15_S_m2": {"(001)": 0.805, "(110)": 0.767, "(111)": 0.774, "mean over all planes": 0.78}, "area_of_both_spins_per_A2": 31.8, "mean_speed_1e5_m_s": 10.7, "states_per_eV_and_atom": 0.315}, "HSE06": {"rho_lambda_1e-16_ohm_m2": 9.31, "ballistic_conductance_1e15_S_m2": {"(001)": 0.83, "(110)": 0.789, "(111)": 0.8, "mean over all planes": 0.805}, "area_of_both_spins_per_A2": 32.8, "mean_speed_1e5_m_s": 11.2, "states_per_eV_and_atom": 0.305}}, "mean_rho_lambda": {"range_across_methods_as_percent_of_their_mean": 6.2, "over_copper's_in_the_same_functional": {"r²SCAN": 1.44, "PBEsol": 1.43, "RPBE": 1.43, "r²SCAN with spin–orbit coupling": 1.47, "LAK": 1.43, "TASK": 1.46, "HSE06": 1.41}}, "sheets_in_r²SCAN_at_0_K_with_at_least_1_percent_of_the_area": [{"copies": 1, "form": "open", "percent_of_the_area": 47.0, "mean_speed_1e5_m_s": 10.4}, {"copies": 1, "form": "open", "percent_of_the_area": 33.0, "mean_speed_1e5_m_s": 7.09}, {"copies": 1, "form": "closed, around holes", "percent_of_the_area": 20.0, "mean_speed_1e5_m_s": 14.0}], "percent_of_the_projected_states_within_0.1_eV_of_the_Fermi_level_in_r²SCAN": {"Li s": 6, "Li p": 4, "Pt s": 4, "Pt p": 4, "Pt d": 22, "In s": 5, "In p": 54}, "run_times": ["r²SCAN relaxation of the crystal, with a search for lower electronic states, in the DFT code (4 atoms): 69 s on 32 vCPUs (Intel Xeon).", "PBEsol relaxation of the crystal, with a search for lower electronic states, in the DFT code (4 atoms): 21 s on 32 vCPUs (AMD EPYC).", "RPBE relaxation of the crystal, with a search for lower electronic states, in the DFT code (4 atoms): 54 s on 32 vCPUs (Intel Xeon).", "r²SCAN Fermi surface, in the DFT code (4 atoms): 29 s on 16 vCPUs (Intel Xeon Platinum 8488C).", "PBEsol Fermi surface, in the DFT code (4 atoms): 8 s on 16 vCPUs (Intel Xeon).", "RPBE Fermi surface, in the DFT code (4 atoms): 7 s on 16 vCPUs (Intel Xeon).", "r²SCAN with spin–orbit coupling Fermi surface, in the DFT code (4 atoms): 12 s on 16 vCPUs (AMD EPYC 9R45).", "LAK Fermi surface, in the DFT code (4 atoms): 12 s on 16 vCPUs (Intel Xeon).", "TASK Fermi surface, in the DFT code (4 atoms): 10 s on 16 vCPUs (Intel Xeon).", "HSE06 Fermi surface, in the DFT code (4 atoms): 21 s on 16 vCPUs (Intel Xeon)."]}